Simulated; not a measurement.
{"formula": "V6InGa", "space_group": "Pm-3", "property": "orbital make-up of the electronic states", "method": {"name": "r²SCAN, with Löwdin's projections of the states", "program": "our DFT code", "known_error": "In our tests on 61 crystals, our DFT code and VASP agreed within 0.05 eV on a centre and 1 point on a share nine times in ten, but another choice of orbitals often changes a share by 10 to 60% of itself, and typically moves a centre by 0.1 eV, or by 0.3 for an early metal's d and 0.7 for a metal's p."}, "notes": ["Our DFT code projects the states on free atoms' orbitals, made orthogonal by Löwdin's method, and our own script averages over energy, so counts and shares are approximate.", "A shell's centre is the mean energy of the middle 80% of its filled states, over all its element's atoms, and its marks are the means around their 10% and 90% points. Its count includes its share of the bonds, so a formally empty shell has one too.", "Energies are from the Fermi level, and states are counted down to −17 eV. A shell may have gaps between its marks, so its centre is a mean and needn't be a level. Weight in a distant band can pull a mark far out, and the centre too.", "Densities of states are of both spins, and are converged to about 5%, except beside narrow peaks and in dips. Those at the Fermi level are averaged over about 0.1 eV, so beside a steep edge they take in its tail.", "The rest of the states lies in shells that aren't named, such as most elements' outer s, or in no orbital, as between the atoms. Most metals' empty p shells aren't projected on, so their neighbours' counts and shares take in part of that weight.", "These states are calculated without spin–orbit coupling, which would split In 5p.", "The remaining notes are on the crystal's structure and ground state.", "r²SCAN can give a metal moments that are too large, or that the real one lacks, and can choose the wrong order."], "caution": "The crystal's structure or ground state is in some doubt; see the notes after the results.", "structure": {"cell": {"a": 4.932}, "sites": [["V", "6f", 0.2573, 0, 0.5], ["In", "1a", 0, 0, 0], ["Ga", "1b", 0.5, 0.5, 0.5]], "relaxed_in": "r²SCAN", "starting_structure": "a guess, made by putting other elements into another crystal's structure, and relaxing or resizing it with learned potentials"}, "values": {"filled_shells": {"V 3d": {"electrons_per_atom": 3.9, "centre_eV": -1.44, "lower_mark_eV": -3.2, "upper_mark_eV": -0.4}, "In 5s": {"electrons_per_atom": 1.2, "centre_eV": -6.73, "lower_mark_eV": -8.0, "upper_mark_eV": -3.8}, "In 5p": {"electrons_per_atom": 2.8, "centre_eV": -2.78, "lower_mark_eV": -4.7, "upper_mark_eV": -0.9}, "Ga 4s": {"electrons_per_atom": 1.2, "centre_eV": -7.07, "lower_mark_eV": -8.2, "upper_mark_eV": -4.4}, "Ga 4p": {"electrons_per_atom": 2.8, "centre_eV": -2.71, "lower_mark_eV": -4.6, "upper_mark_eV": -1.0}}, "states_at_the_fermi_level_per_eV_per_atom": 0.66, "mean_states_per_eV_per_atom_in_ranges_from_the_fermi_level": {"−1.5 to 0 eV": 1.26, "−0.3 to 0 eV": 0.97, "0 to 0.3 eV": 0.73, "0 to 1.5 eV": 0.77}, "shares_at_the_fermi_level_percent": {"V 3d": 84, "In 5p": 5, "Ga 4p": 4, "the rest": 7}, "states_at_the_fermi_level_per_eV_per_atom_of_its_element": {"V 3d": 0.74, "In 5s": 0.012, "In 5p": 0.24, "Ga 4s": 0.013, "Ga 4p": 0.2}}, "ground_state": {"method": "r²SCAN", "program": "our DFT code", "energy_above_hull_meV_per_atom": 65, "magnetic_order": "antiferromagnetic"}, "notes_on_the_results": {"notes": ["Within 1.5 eV of the Fermi level the density of states, per eV and atom and averaged over about 0.1 eV, is highest (2.12) at −1.45 eV. It stays above half of that from −2.03 to −0.98 eV, which reaches beyond those 1.5 eV. Within 1.5 eV of the Fermi level it is lowest (0.30) at +0.35 eV.", "The remaining notes are on the crystal's structure and ground state.", "In its magnetic order, a distortion strains the crystal by up to 0.9% and shifts atoms by up to 0.05 Å, which is averaged out in the structure that is given."]}, "run_times": {"this_property": ["Our DFT code, r²SCAN single point with density of states (8 atoms, 7×7×7 k-mesh, 13×13×13 k-mesh for the density of states, spin-polarised): 60 s on 16 vCPUs (AMD EPYC)."]}}